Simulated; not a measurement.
{"series": "Pairs of an interstitial Be with a defect on a site of Ga in wurtzite GaN, at the charge +1", "what_changes": "the partner", "about": "These values are gathered from the members' own records, and the series may have further members that aren't given here. A pair of members is compared in the methods that have both. The methods disagree on it if two put it in opposite orders, each by more than any stated margin, and it's otherwise too close to tell if one is within that margin. Signs are counted likewise. A percentage is null where the mean size is within the margin. Agreement between methods doesn't show that they're right.", "quantities": [{"quantity": "the relaxation volume with the Fermi level tied to the conduction band's edge, in Å³", "methods_and_checks": ["Plane-wave PAW DFT, from supercells' stresses, with each method on its own lattice. Against measurements, and as a share of their mean size, HSE06 missed the volumes of 12 dopants in Si, Ge, GaAs and diamond by 20% on average, the pressure shifts of 16 levels in Si, Ge, GaAs and InP by 19%, and the traceless dipoles of 6 defects in Si and diamond by 26%, with every clear sign right. Most of those levels' shifts are largely the band's own. No other host was checked, and so no oxide or nitride."], "members": [{"member": "Be on a site of Ga", "HSE06": 4.3, "DD-r²SCAN": 4.5, "r²SCAN": 4.4}, {"member": "Ca on a site of Ga", "HSE06": 22.8, "DD-r²SCAN": 22.7, "r²SCAN": 22.8}, {"member": "Cd on a site of Ga", "HSE06": 20.4, "DD-r²SCAN": 20.2, "r²SCAN": 20.5}, {"member": "Fe on a site of Ga", "HSE06": 13.3, "DD-r²SCAN": 13.3, "r²SCAN": 12.9}, {"member": "Li on a site of Ga", "HSE06": 8.5, "DD-r²SCAN": 8.5, "HSEsol": 8.1}, {"member": "Mg on a site of Ga", "HSE06": 13.6, "DD-r²SCAN": 13.5, "r²SCAN": 13.6}, {"member": "Mn on a site of Ga", "HSE06": 15.0, "DD-r²SCAN": 15.0, "r²SCAN": 14.6}, {"member": "Zn on a site of Ga", "HSE06": 12.7, "DD-r²SCAN": 12.5, "r²SCAN": 12.5}], "agreement": {"margin": 0.7, "all methods": {"on_each_member's_sign": {"agree": 8, "disagree": 0}, "on_each_pair's_order": {"agree": 26, "disagree": 0, "too_close_to_tell": 2}}, "DD-r²SCAN against HSE06": {"on_each_member's_sign": {"agree": 8, "disagree": 0}, "on_each_pair's_order": {"agree": 26, "disagree": 0, "too_close_to_tell": 2}, "mean_difference": -0.05, "mean_absolute_difference_as_percent_of_the_mean_size": 0.7, "mean_absolute_difference_in_changes_between_members_as_percent_of_their_mean_size": 2.1}, "r²SCAN against HSE06": {"on_each_member's_sign": {"agree": 7, "disagree": 0}, "on_each_pair's_order": {"agree": 19, "disagree": 0, "too_close_to_tell": 2}, "mean_difference": -0.114, "mean_absolute_difference_as_percent_of_the_mean_size": 1.2, "mean_absolute_difference_in_changes_between_members_as_percent_of_their_mean_size": 3.7}}}]}